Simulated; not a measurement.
{"material": "amorphous Si₄₈Y₄₅Ti₇ oxynitride with 15% N", "family": "silicate, aluminate and oxynitride glasses", "design": {"Al": 0, "Mg": 0, "Sr": 0, "La": 0, "Y": 45, "Sc": 0, "Ta": 0, "Ti": 7, "nitrogen": 15}, "nominal_atomic_percent": {"Si": 18.11, "Y": 16.97, "Ti": 2.64, "O": 52.94, "N": 9.34}, "method": "One small cell of this glass, which a learned potential quenched from the melt. r²SCAN in the DFT code relaxed the atoms without spin, in a cell whose volume the potential had set, and HSE06 was run on the result. A gap lies between a cell's highest filled and lowest empty levels at Γ, so tail and defect states count. The formation energy is from the elements' crystals and O₂ and N₂ molecules, with no correction. The quench is many orders of magnitude faster than any real melt's, and the glass has no hydrogen or pores, so a deposited film may be denser or lighter. This composition may crystallise, unmix or lose nitrogen when it is really melted.", "check_against_measurements": "None of these values has been checked against measurements.", "atoms_in_the_cell": {"N": 7, "O": 41, "Si": 14, "Ti": 2, "Y": 13}, "shows_crystalline_order": false, "formation_energy_ev_per_atom": -3.043, "r2scan_gap_ev": 3.213, "hse06_gap_ev": 4.325, "relaxation": {"converged": true, "steps": 8, "energy_change_ev": -0.136, "largest_force_left_ev_per_angstrom": 0.04}, "structure_from_the_learned_potential": {"cubic_cell_side_angstrom": 10.086, "positions_angstrom": {"N": [[9.796, 3.766, 3.345], [5.946, 9.547, 4.796], [1.475, 9.824, 6.966], [8.437, 6.129, 1.972], [7.364, 8.056, 9.97], [9.119, 3.191, 5.934], [4.223, 9.415, 6.978]], "O": [[7.539, 4.833, 7.404], [1.962, 2.619, 2.187], [1.546, 4.058, 5.4], [0.28, 9.094, 0.699], [7.729, 7.343, 5.706], [2.678, 7.16, 7.153], [3.11, 1.83, 7.949], [5.778, 6.99, 1.789], [7.554, 3.514, 2.037], [3.484, 5.274, 2.497], [6.39, 4.776, 4.945], [0.742, 6.31, 9.876], [3.177, 7.366, 1.134], [8.167, 2.569, 8.429], [0.982, 1.452, 4.288], [7.762, 8.654, 3.029], [6.531, 0.888, 2.42], [4.687, 7.344, 8.947], [4.935, 2.7, 0.982], [4.749, 4.362, 8.247], [8.4, 0.521, 10.003], [9.796, 5.859, 5.178], [8.157, 0.859, 4.475], [9.747, 4.035, 0.671], [5.323, 6.911, 6.51], [0.793, 1.421, 9.726], [3.926, 7.547, 3.87], [4.044, 4.059, 5.799], [5.957, 0.41, 9.736], [3.938, 0.479, 1.805], [6.664, 5.457, 10.004], [0.132, 4.29, 8.165], [1.561, 7.182, 3.28], [9.548, 7.419, 7.455], [7.23, 9.541, 7.667], [2.248, 4.16, 9.669], [4.9, 2.414, 3.604], [9.706, 1.267, 2.01], [2.938, 9.694, 9.325], [10.055, 8.49, 4.994], [6.07, 2.198, 6.289]], "Si": [[8.876, 4.489, 2.003], [9.911, 0.56, 0.542], [7.159, 6.676, 0.93], [4.225, 7.69, 7.412], [8.752, 3.725, 7.503], [9.317, 7.284, 5.844], [7.124, 9.972, 3.666], [5.027, 1.59, 2.238], [10.07, 4.252, 5.008], [3.035, 6.845, 2.671], [7.27, 9.609, 9.338], [0.682, 4.732, 9.692], [2.9, 0.206, 7.753], [0.569, 2.236, 2.937]], "Ti": [[5.904, 0.257, 6.398], [5.682, 4.088, 6.609]], "Y": [[6.113, 7.068, 4.246], [9.863, 0.816, 5.911], [3.128, 3.65, 3.87], [2.244, 8.382, 5.279], [2.801, 1.842, 0.216], [1.112, 8.135, 8.829], [4.701, 8.827, 0.606], [4.422, 5.41, 0.234], [7.166, 6.926, 7.898], [7.219, 2.905, 4.215], [9.735, 7.889, 2.481], [2.621, 3.909, 7.389], [7.045, 2.507, 0.127]]}}, "structure_relaxed_by_dft": {"cubic_cell_side_angstrom": 10.086, "positions_angstrom": {"N": [[9.778, 3.766, 3.327], [5.967, 9.585, 4.851], [1.445, 9.792, 6.981], [8.45, 6.129, 1.952], [7.305, 8.076, 9.986], [9.155, 3.215, 5.913], [4.184, 9.384, 6.995]], "O": [[7.551, 4.821, 7.412], [1.953, 2.605, 2.209], [1.584, 4.133, 5.352], [0.221, 9.067, 0.721], [7.718, 7.349, 5.718], [2.671, 7.112, 7.151], [3.08, 1.82, 7.924], [5.77, 6.971, 1.808], [7.579, 3.506, 1.957], [3.491, 5.293, 2.508], [6.389, 4.762, 4.934], [0.786, 6.308, 9.873], [3.181, 7.385, 1.163], [8.249, 2.55, 8.398], [0.967, 1.469, 4.322], [7.73, 8.642, 3.077], [6.519, 0.853, 2.414], [4.654, 7.332, 8.948], [4.941, 2.719, 0.992], [4.755, 4.35, 8.255], [8.383, 0.543, 10.006], [9.786, 5.883, 5.141], [8.184, 0.89, 4.445], [9.771, 4.045, 0.643], [5.313, 6.893, 6.52], [0.792, 1.379, 9.754], [3.922, 7.566, 3.897], [4.07, 4.006, 5.8], [5.936, 0.443, 9.685], [3.939, 0.497, 1.793], [6.669, 5.478, 10.001], [0.16, 4.331, 8.144], [1.565, 7.169, 3.292], [9.569, 7.392, 7.44], [7.241, 9.52, 7.67], [2.263, 4.139, 9.67], [4.927, 2.401, 3.613], [9.717, 1.234, 2.039], [2.913, 9.702, 9.323], [10.039, 8.482, 4.977], [6.097, 2.203, 6.318]], "Si": [[8.894, 4.49, 1.964], [9.889, 0.546, 0.563], [7.147, 6.688, 0.944], [4.205, 7.661, 7.412], [8.779, 3.74, 7.482], [9.301, 7.288, 5.839], [7.131, 9.992, 3.691], [5.037, 1.597, 2.23], [0.013, 4.284, 4.98], [3.047, 6.863, 2.691], [7.254, 9.623, 9.337], [0.71, 4.739, 9.672], [2.865, 0.198, 7.749], [0.559, 2.228, 2.951]], "Ti": [[5.849, 0.249, 6.452], [5.688, 4.043, 6.6]], "Y": [[6.103, 7.04, 4.292], [9.83, 0.832, 5.948], [3.166, 3.657, 3.846], [2.22, 8.359, 5.295], [2.797, 1.839, 0.209], [1.093, 8.145, 8.832], [4.7, 8.834, 0.591], [4.429, 5.42, 0.247], [7.157, 6.909, 7.907], [7.28, 2.949, 4.172], [9.727, 7.881, 2.536], [2.648, 3.938, 7.381], [7.018, 2.535, 0.034]]}}, "run_times": ["a learned potential's quench at 7 K/ps in LAMMPS, 4 melts to a run, 4 runs (398 to 400 atoms): 2,670 to 4,145 s each on 4 vCPUs (AMD EPYC, Intel Xeon).", "a learned potential's quench of 6 small cells in LAMMPS (82 atoms): 272 s on 4 vCPUs (AMD EPYC).", "r²SCAN relaxation, 6 runs (77 to 82 atoms): 22 to 82 s each on 16 vCPUs (AMD EPYC, Intel Xeon).", "r²SCAN single point, 6 runs (77 to 82 atoms): 9 to 19 s each on 16 vCPUs (AMD EPYC, Intel Xeon).", "HSE06 single point, 6 runs (77 to 82 atoms): 22 to 34 s each on 16 vCPUs (AMD EPYC, Intel Xeon)."]}